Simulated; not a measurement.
{"series": "Diffusion of the Si interstitial along interfaces of NiSi2 (fluorite)", "what_changes": "the liner or cap", "about": "These values are gathered from the members' own records, and the series may have further members that aren't given here. A pair of members is compared in the methods that have both. The methods disagree on it if two put it in opposite orders, each by more than any stated margin, and it's otherwise too close to tell if one is within that margin. Signs are counted likewise. A percentage is null where the mean size is within the margin. Agreement between methods doesn't show that they're right.", "quantities": [{"quantity": "migration barrier in the easiest direction, in eV", "methods_and_checks": ["r²SCAN forms and saddles in the DFT code, from a learned potential's search, with the other methods as single points on those structures, scaled to their own lattices. They're at 0 K, with one defect in a small periodic cell. Each migration barrier counts from the lowest state in its own cell, so an interface that binds the mover can have a higher one than the crystal and still carry more. A migration barrier leaves out the cost of forming the defect. Antisites weren't sought beside a guest, while one of the host's own defects stands for any small group that was found with that atom less or more. Guests weren't tried inside the liner or cap. This sort missed its lab check, of activation energies along wires' interfaces. Differences between liners or caps were off by 0.39 eV, or 128% of their measured size. Real liners and caps are often amorphous, and ours are crystals. "], "members": [{"member": "coincidence interface of Si-terminated NiSi2(111) with N-terminated TiN(111)", "note": "In the perfect crystal its lowest form is Si on Ni and what that has displaced, which in r²SCAN is 0.61 eV under the lowest listed one with no antisite. The clean interface already has Si on a site of the crystal's Ni (1.7 Å from the plane) and Ni on a site of the crystal's Si (4.1 Å from the plane). Sites here are named by their atoms in the clean cell. So a guest or vacancy in such an atom's place is really on the other sublattice, and its binding includes that antisite's removal, while the other element in its place restores the crystal's order.", "r²SCAN": 1.51, "PBEsol": 1.32, "RPBE": 1.23}, {"member": "coincidence interface of Si-terminated NiSi2(111) with O-terminated α-quartz SiO2(0001)", "note": "In the perfect crystal its lowest form is Si on Ni and what that has displaced, which in r²SCAN is 0.61 eV under the lowest listed one with no antisite. For the Si interstitial, at the interface: in this narrow cell it can travel through its periodic image, by a closed row of displaced atoms or by leaving a part of itself behind, which is no lone defect's route. Such forms, and the hops whose proposed paths do so, were set aside, though one such form lies 0.25 eV lower in r²SCAN, at the relaxations' settings. The clean interface already has Ni on a site of the crystal's Si (4.9 Å from the plane). Sites here are named by their atoms in the clean cell. So a guest or vacancy in such an atom's place is really on the other sublattice, and its binding includes that antisite's removal, while the other element in its place restores the crystal's order.", "r²SCAN": 1.79, "PBEsol": 1.51, "RPBE": 1.65}, {"member": "coincidence interface of Si-terminated NiSi2(111) with Si-terminated 3C-SiC(111)", "note": "In the perfect crystal its lowest form is Si on Ni and what that has displaced, which in r²SCAN is 0.61 eV under the lowest listed one with no antisite. For the Si interstitial, at the interface: its route along [-101] passes a form with an atom on another element's site, and such routes weren't sought systematically.", "r²SCAN": 1.95, "PBEsol": 1.69, "RPBE": 1.61}, {"member": "coincidence interface of Si-terminated NiSi2(111) with Ta-terminated WC-type TaN(0001)", "note": "In the perfect crystal its lowest form is Si on Ni and what that has displaced, which in r²SCAN is 0.61 eV under the lowest listed one with no antisite. For the Si interstitial, at the interface: its route along [-101] passes a form with an atom on another element's site, and such routes weren't sought systematically.", "r²SCAN": 1.89, "PBEsol": 1.8, "RPBE": 1.57}, {"member": "coincidence interface of Si-terminated NiSi2(111) with Ti-terminated TiN(111)", "note": "In the perfect crystal its lowest form is Si on Ni and what that has displaced, which in r²SCAN is 0.61 eV under the lowest listed one with no antisite. For the Si interstitial, at the interface: its route along [-101] passes a form with an atom on another element's site, and such routes weren't sought systematically.", "r²SCAN": 1.76, "PBEsol": 1.71, "RPBE": 1.49}], "agreement": {"margin": 0.05, "all methods": {"on_each_member's_sign": {"agree": 5, "disagree": 0}, "on_each_pair's_order": {"agree": 5, "disagree": 3, "too_close_to_tell": 2}}, "PBEsol against r²SCAN": {"on_each_member's_sign": {"agree": 5, "disagree": 0}, "on_each_pair's_order": {"agree": 7, "disagree": 1, "too_close_to_tell": 2}, "mean_difference": -0.174, "mean_absolute_difference_as_percent_of_the_mean_size": 9.8, "mean_absolute_difference_in_changes_between_members_as_percent_of_their_mean_size": 62.4}, "RPBE against r²SCAN": {"on_each_member's_sign": {"agree": 5, "disagree": 0}, "on_each_pair's_order": {"agree": 6, "disagree": 1, "too_close_to_tell": 3}, "mean_difference": -0.27, "mean_absolute_difference_as_percent_of_the_mean_size": 15.2, "mean_absolute_difference_in_changes_between_members_as_percent_of_their_mean_size": 44.6}}}, {"quantity": "segregation energy of the lowest state, in eV (negative where it's bound)", "methods_and_checks": ["r²SCAN forms and saddles in the DFT code, from a learned potential's search, with the other methods as single points on those structures, scaled to their own lattices. They're at 0 K, with one defect in a small periodic cell. Each migration barrier counts from the lowest state in its own cell, so an interface that binds the mover can have a higher one than the crystal and still carry more. A migration barrier leaves out the cost of forming the defect. Antisites weren't sought beside a guest, while one of the host's own defects stands for any small group that was found with that atom less or more. Guests weren't tried inside the liner or cap. This sort missed its lab check, of activation energies along wires' interfaces. Differences between liners or caps were off by 0.39 eV, or 128% of their measured size. Real liners and caps are often amorphous, and ours are crystals. "], "members": [{"member": "coincidence interface of Si-terminated NiSi2(111) with N-terminated TiN(111)", "note": "In the perfect crystal its lowest form is Si on Ni and what that has displaced, which in r²SCAN is 0.61 eV under the lowest listed one with no antisite. For the Si interstitial, in the perfect crystal: its lowest form has an atom on another element's site, and might come apart. The clean interface already has Si on a site of the crystal's Ni (1.7 Å from the plane) and Ni on a site of the crystal's Si (4.1 Å from the plane). Sites here are named by their atoms in the clean cell. So a guest or vacancy in such an atom's place is really on the other sublattice, and its binding includes that antisite's removal, while the other element in its place restores the crystal's order.", "r²SCAN": -4.1, "PBEsol": -4.06, "RPBE": -3.33}, {"member": "coincidence interface of Si-terminated NiSi2(111) with O-terminated α-quartz SiO2(0001)", "note": "In the perfect crystal its lowest form is Si on Ni and what that has displaced, which in r²SCAN is 0.61 eV under the lowest listed one with no antisite. For the Si interstitial, at the interface: in this narrow cell it can travel through its periodic image, by a closed row of displaced atoms or by leaving a part of itself behind, which is no lone defect's route. Such forms, and the hops whose proposed paths do so, were set aside, though one such form lies 0.25 eV lower in r²SCAN, at the relaxations' settings. For the Si interstitial, in the perfect crystal: its lowest form has an atom on another element's site, and might come apart. The clean interface already has Ni on a site of the crystal's Si (4.9 Å from the plane). Sites here are named by their atoms in the clean cell. So a guest or vacancy in such an atom's place is really on the other sublattice, and its binding includes that antisite's removal, while the other element in its place restores the crystal's order.", "r²SCAN": -3.59, "PBEsol": -3.18, "RPBE": -2.84}, {"member": "coincidence interface of Si-terminated NiSi2(111) with Si-terminated 3C-SiC(111)", "note": "In the perfect crystal its lowest form is Si on Ni and what that has displaced, which in r²SCAN is 0.61 eV under the lowest listed one with no antisite. For the Si interstitial, at the interface: its route along [-101] passes a form with an atom on another element's site, and such routes weren't sought systematically. For the Si interstitial, in the perfect crystal: its lowest form has an atom on another element's site, and might come apart.", "r²SCAN": -2.71, "PBEsol": -2.37, "RPBE": -2.45}, {"member": "coincidence interface of Si-terminated NiSi2(111) with Ta-terminated WC-type TaN(0001)", "note": "In the perfect crystal its lowest form is Si on Ni and what that has displaced, which in r²SCAN is 0.61 eV under the lowest listed one with no antisite. For the Si interstitial, at the interface: its route along [-101] passes a form with an atom on another element's site, and such routes weren't sought systematically. For the Si interstitial, in the perfect crystal: its lowest form has an atom on another element's site, and might come apart.", "r²SCAN": -3.41, "PBEsol": -3.13, "RPBE": -3.0}, {"member": "coincidence interface of Si-terminated NiSi2(111) with Ti-terminated TiN(111)", "note": "In the perfect crystal its lowest form is Si on Ni and what that has displaced, which in r²SCAN is 0.61 eV under the lowest listed one with no antisite. For the Si interstitial, at the interface: its route along [-101] passes a form with an atom on another element's site, and such routes weren't sought systematically. For the Si interstitial, in the perfect crystal: its lowest form has an atom on another element's site, and might come apart.", "r²SCAN": -3.27, "PBEsol": -3.06, "RPBE": -2.87}], "agreement": {"margin": 0.05, "all methods": {"on_each_member's_sign": {"agree": 5, "disagree": 0}, "on_each_pair's_order": {"agree": 8, "disagree": 1, "too_close_to_tell": 1}}, "PBEsol against r²SCAN": {"on_each_member's_sign": {"agree": 5, "disagree": 0}, "on_each_pair's_order": {"agree": 9, "disagree": 0, "too_close_to_tell": 1}, "mean_difference": 0.256, "mean_absolute_difference_as_percent_of_the_mean_size": 7.5, "mean_absolute_difference_in_changes_between_members_as_percent_of_their_mean_size": 28.1}, "RPBE against r²SCAN": {"on_each_member's_sign": {"agree": 5, "disagree": 0}, "on_each_pair's_order": {"agree": 8, "disagree": 1, "too_close_to_tell": 1}, "mean_difference": 0.518, "mean_absolute_difference_as_percent_of_the_mean_size": 15.2, "mean_absolute_difference_in_changes_between_members_as_percent_of_their_mean_size": 44.2}}}, {"quantity": "migration barrier in the easiest direction less the perfect crystal's, in eV", "methods_and_checks": ["r²SCAN forms and saddles in the DFT code, from a learned potential's search, with the other methods as single points on those structures, scaled to their own lattices. They're at 0 K, with one defect in a small periodic cell. Each migration barrier counts from the lowest state in its own cell, so an interface that binds the mover can have a higher one than the crystal and still carry more. A migration barrier leaves out the cost of forming the defect. Antisites weren't sought beside a guest, while one of the host's own defects stands for any small group that was found with that atom less or more. Guests weren't tried inside the liner or cap. This sort missed its lab check, of activation energies along wires' interfaces. Differences between liners or caps were off by 0.39 eV, or 128% of their measured size. Real liners and caps are often amorphous, and ours are crystals. "], "members": [{"member": "coincidence interface of Si-terminated NiSi2(111) with N-terminated TiN(111)", "note": "In the perfect crystal its lowest form is Si on Ni and what that has displaced, which in r²SCAN is 0.61 eV under the lowest listed one with no antisite. For the Si interstitial, in the perfect crystal: its lowest form has an atom on another element's site, and might come apart. The clean interface already has Si on a site of the crystal's Ni (1.7 Å from the plane) and Ni on a site of the crystal's Si (4.1 Å from the plane). Sites here are named by their atoms in the clean cell. So a guest or vacancy in such an atom's place is really on the other sublattice, and its binding includes that antisite's removal, while the other element in its place restores the crystal's order.", "r²SCAN": 0.38, "PBEsol": 0.37, "RPBE": 0.35}, {"member": "coincidence interface of Si-terminated NiSi2(111) with O-terminated α-quartz SiO2(0001)", "note": "In the perfect crystal its lowest form is Si on Ni and what that has displaced, which in r²SCAN is 0.61 eV under the lowest listed one with no antisite. For the Si interstitial, at the interface: in this narrow cell it can travel through its periodic image, by a closed row of displaced atoms or by leaving a part of itself behind, which is no lone defect's route. Such forms, and the hops whose proposed paths do so, were set aside, though one such form lies 0.25 eV lower in r²SCAN, at the relaxations' settings. For the Si interstitial, in the perfect crystal: its lowest form has an atom on another element's site, and might come apart. The clean interface already has Ni on a site of the crystal's Si (4.9 Å from the plane). Sites here are named by their atoms in the clean cell. So a guest or vacancy in such an atom's place is really on the other sublattice, and its binding includes that antisite's removal, while the other element in its place restores the crystal's order.", "r²SCAN": 0.66, "PBEsol": 0.57, "RPBE": 0.77}, {"member": "coincidence interface of Si-terminated NiSi2(111) with Si-terminated 3C-SiC(111)", "note": "In the perfect crystal its lowest form is Si on Ni and what that has displaced, which in r²SCAN is 0.61 eV under the lowest listed one with no antisite. For the Si interstitial, at the interface: its route along [-101] passes a form with an atom on another element's site, and such routes weren't sought systematically. For the Si interstitial, in the perfect crystal: its lowest form has an atom on another element's site, and might come apart.", "r²SCAN": 0.82, "PBEsol": 0.74, "RPBE": 0.73}, {"member": "coincidence interface of Si-terminated NiSi2(111) with Ta-terminated WC-type TaN(0001)", "note": "In the perfect crystal its lowest form is Si on Ni and what that has displaced, which in r²SCAN is 0.61 eV under the lowest listed one with no antisite. For the Si interstitial, at the interface: its route along [-101] passes a form with an atom on another element's site, and such routes weren't sought systematically. For the Si interstitial, in the perfect crystal: its lowest form has an atom on another element's site, and might come apart.", "r²SCAN": 0.76, "PBEsol": 0.85, "RPBE": 0.69}, {"member": "coincidence interface of Si-terminated NiSi2(111) with Ti-terminated TiN(111)", "note": "In the perfect crystal its lowest form is Si on Ni and what that has displaced, which in r²SCAN is 0.61 eV under the lowest listed one with no antisite. For the Si interstitial, at the interface: its route along [-101] passes a form with an atom on another element's site, and such routes weren't sought systematically. For the Si interstitial, in the perfect crystal: its lowest form has an atom on another element's site, and might come apart.", "r²SCAN": 0.62, "PBEsol": 0.76, "RPBE": 0.6}], "agreement": {"margin": 0.05, "all methods": {"on_each_member's_sign": {"agree": 5, "disagree": 0}, "on_each_pair's_order": {"agree": 5, "disagree": 3, "too_close_to_tell": 2}}, "PBEsol against r²SCAN": {"on_each_member's_sign": {"agree": 5, "disagree": 0}, "on_each_pair's_order": {"agree": 7, "disagree": 1, "too_close_to_tell": 2}, "mean_difference": 0.01, "mean_absolute_difference_as_percent_of_the_mean_size": 12.7, "mean_absolute_difference_in_changes_between_members_as_percent_of_their_mean_size": 61.8}, "RPBE against r²SCAN": {"on_each_member's_sign": {"agree": 5, "disagree": 0}, "on_each_pair's_order": {"agree": 6, "disagree": 1, "too_close_to_tell": 3}, "mean_difference": -0.02, "mean_absolute_difference_as_percent_of_the_mean_size": 9.9, "mean_absolute_difference_in_changes_between_members_as_percent_of_their_mean_size": 44.1}}}, {"quantity": "activation energy of that mover's dilute flux in the easiest direction less the perfect crystal's, in eV (with the segregation energy counted)", "methods_and_checks": ["r²SCAN forms and saddles in the DFT code, from a learned potential's search, with the other methods as single points on those structures, scaled to their own lattices. They're at 0 K, with one defect in a small periodic cell. Each migration barrier counts from the lowest state in its own cell, so an interface that binds the mover can have a higher one than the crystal and still carry more. A migration barrier leaves out the cost of forming the defect. Antisites weren't sought beside a guest, while one of the host's own defects stands for any small group that was found with that atom less or more. Guests weren't tried inside the liner or cap. This sort missed its lab check, of activation energies along wires' interfaces. Differences between liners or caps were off by 0.39 eV, or 128% of their measured size. Real liners and caps are often amorphous, and ours are crystals. "], "members": [{"member": "coincidence interface of Si-terminated NiSi2(111) with N-terminated TiN(111)", "note": "In the perfect crystal its lowest form is Si on Ni and what that has displaced, which in r²SCAN is 0.61 eV under the lowest listed one with no antisite. For the Si interstitial, in the perfect crystal: its lowest form has an atom on another element's site, and might come apart. The clean interface already has Si on a site of the crystal's Ni (1.7 Å from the plane) and Ni on a site of the crystal's Si (4.1 Å from the plane). Sites here are named by their atoms in the clean cell. So a guest or vacancy in such an atom's place is really on the other sublattice, and its binding includes that antisite's removal, while the other element in its place restores the crystal's order.", "r²SCAN": -3.72, "PBEsol": -3.68, "RPBE": -2.98}, {"member": "coincidence interface of Si-terminated NiSi2(111) with O-terminated α-quartz SiO2(0001)", "note": "In the perfect crystal its lowest form is Si on Ni and what that has displaced, which in r²SCAN is 0.61 eV under the lowest listed one with no antisite. For the Si interstitial, at the interface: in this narrow cell it can travel through its periodic image, by a closed row of displaced atoms or by leaving a part of itself behind, which is no lone defect's route. Such forms, and the hops whose proposed paths do so, were set aside, though one such form lies 0.25 eV lower in r²SCAN, at the relaxations' settings. For the Si interstitial, in the perfect crystal: its lowest form has an atom on another element's site, and might come apart. The clean interface already has Ni on a site of the crystal's Si (4.9 Å from the plane). Sites here are named by their atoms in the clean cell. So a guest or vacancy in such an atom's place is really on the other sublattice, and its binding includes that antisite's removal, while the other element in its place restores the crystal's order.", "r²SCAN": -2.93, "PBEsol": -2.61, "RPBE": -2.07}, {"member": "coincidence interface of Si-terminated NiSi2(111) with Si-terminated 3C-SiC(111)", "note": "In the perfect crystal its lowest form is Si on Ni and what that has displaced, which in r²SCAN is 0.61 eV under the lowest listed one with no antisite. For the Si interstitial, at the interface: its route along [-101] passes a form with an atom on another element's site, and such routes weren't sought systematically. For the Si interstitial, in the perfect crystal: its lowest form has an atom on another element's site, and might come apart.", "r²SCAN": -1.89, "PBEsol": -1.63, "RPBE": -1.72}, {"member": "coincidence interface of Si-terminated NiSi2(111) with Ta-terminated WC-type TaN(0001)", "note": "In the perfect crystal its lowest form is Si on Ni and what that has displaced, which in r²SCAN is 0.61 eV under the lowest listed one with no antisite. For the Si interstitial, at the interface: its route along [-101] passes a form with an atom on another element's site, and such routes weren't sought systematically. For the Si interstitial, in the perfect crystal: its lowest form has an atom on another element's site, and might come apart.", "r²SCAN": -2.65, "PBEsol": -2.28, "RPBE": -2.31}, {"member": "coincidence interface of Si-terminated NiSi2(111) with Ti-terminated TiN(111)", "note": "In the perfect crystal its lowest form is Si on Ni and what that has displaced, which in r²SCAN is 0.61 eV under the lowest listed one with no antisite. For the Si interstitial, at the interface: its route along [-101] passes a form with an atom on another element's site, and such routes weren't sought systematically. For the Si interstitial, in the perfect crystal: its lowest form has an atom on another element's site, and might come apart.", "r²SCAN": -2.65, "PBEsol": -2.3, "RPBE": -2.27}], "agreement": {"margin": 0.05, "all methods": {"on_each_member's_sign": {"agree": 5, "disagree": 0}, "on_each_pair's_order": {"agree": 7, "disagree": 2, "too_close_to_tell": 1}}, "PBEsol against r²SCAN": {"on_each_member's_sign": {"agree": 5, "disagree": 0}, "on_each_pair's_order": {"agree": 9, "disagree": 0, "too_close_to_tell": 1}, "mean_difference": 0.268, "mean_absolute_difference_as_percent_of_the_mean_size": 9.7, "mean_absolute_difference_in_changes_between_members_as_percent_of_their_mean_size": 19.0}, "RPBE against r²SCAN": {"on_each_member's_sign": {"agree": 5, "disagree": 0}, "on_each_pair's_order": {"agree": 7, "disagree": 2, "too_close_to_tell": 1}, "mean_difference": 0.498, "mean_absolute_difference_as_percent_of_the_mean_size": 18.0, "mean_absolute_difference_in_changes_between_members_as_percent_of_their_mean_size": 45.2}}}]}